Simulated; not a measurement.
{"series": "Clusters of 3 atoms on Si₀.₅Ge₀.₅(100)-(2×1), with one H on each dimer atom", "what_changes": "the metal", "about": "These values are gathered from the members' own records, and the series may have further members that aren't given here. A pair of members is compared in the methods that have both. The methods disagree on it if two put it in opposite orders, each by more than any stated margin, and it's otherwise too close to tell if one is within that margin. Signs are counted likewise. A percentage is null where the mean size is within the margin. Agreement between methods doesn't show that they're right.", "quantities": [{"quantity": "energy per atom over the bulk metal, in eV", "methods_and_checks": ["Slab DFT in our DFT code, on the lowest flat and heaped clusters that a search with learned potentials and DFT found. Each semilocal method relaxed those, and any hybrid's or VASP's values are single points. A positive binding is a gain. One that breaks or much stretches a bond of the slab counts as reacted, and is used only where no other was found, or where most clusters react. A cluster is heaped if an atom sits on top of others, or stands over 1.2 Å above one and clearly further from the slab, so an upright one counts. Any other is called flat, and can be tilted, puckered or even three-dimensional. Either may be a saddle. This method missed our own marks against measurements. In r²SCAN+rVV10, dimers' binding on metals had a median error of 47% (0.09 eV; always guessing the measured median gives 34%), too strong in 6 of 14, with the right sign in 10 of 11 changes over 0.1 eV. Lone atoms' binding, nearly all on metals, had a median error of 26% (0.53 eV; always guessing the measured median gives 15%), too strong in 21 of 26, with the right sign in 48 of 62 changes over 0.1 eV. Whether the flat cluster of six is the lower gave the observed wetting in 50 of 59 pairs, and wrongly said 'wets' in 9 and 'does not wet' in 0, while guessing that metals alone are wetted gets 50. No nitride, silica or passivated face was among these. The search can miss a form's lowest cluster, and the slab, its mesh or a sheet's cell can be too small. A search of twice the effort from another seed, on 25 random pairs whose surface mostly stays intact, ended over 0.1 eV lower for 8 of 129 structures and as much higher for 1 (by at most 1.2 eV, or 11% of that one's binding against free atoms). It found 6 forms that the first hadn't, and missed 3. With a denser mesh (and a metal one layer thicker) or a wider sheet, the binding per atom of 12 clusters of four against free atoms moved by at most 0.09 eV (2%). Heaped less flat moved by at most 0.11 eV (10% of its mean size), but for one case whose new search missed the lowest heap, by 2.0 eV."], "members": [{"member": "Co", "note": "The surface reacts, and a lower structure may well have been missed.", "r²SCAN+rVV10": 1.26, "PBEsol": 0.78, "rev-vdW-DF2": 1.05}, {"member": "Cu", "note": "Its flat form's atoms differ in height by 1.4 Å, so that form isn't a level layer. A reacted structure lies 0.8 eV lower in r²SCAN+rVV10. Its own record lists doubts.", "r²SCAN+rVV10": 1.5, "PBEsol": 1.27, "rev-vdW-DF2": 1.35}, {"member": "Ir", "note": "The surface reacts, and a lower structure may well have been missed.", "r²SCAN+rVV10": 0.96, "PBEsol": 0.73, "rev-vdW-DF2": 0.83}, {"member": "Mo", "note": "In PBEsol a structure is from another search. The surface reacts, and a lower structure may well have been missed.", "r²SCAN+rVV10": 2.08, "PBEsol": 1.85, "rev-vdW-DF2": 1.91}, {"member": "Rh", "note": "The surface reacts, and a lower structure may well have been missed.", "r²SCAN+rVV10": 0.83, "PBEsol": 0.67, "rev-vdW-DF2": 0.84}, {"member": "Ru", "note": "The surface reacts, and a lower structure may well have been missed.", "r²SCAN+rVV10": 1.57, "PBEsol": 1.4, "rev-vdW-DF2": 1.46}, {"member": "W", "note": "The surface reacts, and a lower structure may well have been missed.", "r²SCAN+rVV10": 2.58, "PBEsol": 2.24, "rev-vdW-DF2": 2.36}], "agreement": {"margin": 0.04, "all methods": {"on_each_member's_sign": {"agree": 7, "disagree": 0}, "on_each_pair's_order": {"agree": 20, "disagree": 0, "too_close_to_tell": 1}}, "PBEsol against r²SCAN+rVV10": {"on_each_member's_sign": {"agree": 7, "disagree": 0}, "on_each_pair's_order": {"agree": 21, "disagree": 0}, "mean_difference": -0.263, "mean_absolute_difference_as_percent_of_the_mean_size": 17.1, "mean_absolute_difference_in_changes_between_members_as_percent_of_their_mean_size": 16.7}, "rev-vdW-DF2 against r²SCAN+rVV10": {"on_each_member's_sign": {"agree": 7, "disagree": 0}, "on_each_pair's_order": {"agree": 20, "disagree": 0, "too_close_to_tell": 1}, "mean_difference": -0.14, "mean_absolute_difference_as_percent_of_the_mean_size": 9.3, "mean_absolute_difference_in_changes_between_members_as_percent_of_their_mean_size": 11.9}}}]}